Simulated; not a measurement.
{"reaction": "Zn(C2H5)2 + HCOOH → Zn(C2H5)(HCOO) + C2H6", "what": "Protolysis in the gas: the HCOO of HCOOH takes the place of C2H5 on Zn, and that leaves with its H.", "abbreviations": {"HCOO": "formate"}, "about": "One reaction of two uncharged molecules in the gas. The first is a precursor for atomic layer or chemical vapour deposition, a fragment of one or the product of its earlier exchanges, and the other a co-reactant, etchant, by-product or radical that it may meet. Such reactions run where doses overlap, and are only analogues of those on a surface. The reaction was listed by rule, so the same pair may react faster in another way, and its molecules may never have been made. Each is taken as a monomer, though some, such as BH3 and many of Al's, dimerise. Formulas show which atoms are joined, and no multiple bonds.", "method": {"program": "PySCF 2.15.1, in Gaussian basis sets with density fitting. Elements beyond Kr have scalar-relativistic core potentials, and lighter ones no relativity.", "search": "The learned potential OrbMol-v2 searched each molecule's shapes, conformers and spins. It sought the path from random guesses with the bonds half made, and by drawing the free molecules together, and followed each saddle down on both sides. Isomers of one complex are taken to interconvert freely.", "structures": "The lowest few forms of each molecule and the lowest path's saddles were relaxed in ωB97X-D3(BJ), in def2-TZVP with def2-SVP on C and H. So were that path's intermediates, and the reactants' complex and the deepest one where the potential binds them by over 34 kJ/mol, in one whole spin. That functional also gave the harmonic vibrations (by finite differences), the dipoles, the Mayer bond orders and the Hirshfeld charges, whose free atoms are spherical, spin-restricted Hartree–Fock ones.", "energies": "Single points on those structures in def2-TZVPD, with no counterpoise correction. ωB97M-V is the main method, and each molecule has the spin that is lowest in it. Open shells are unrestricted, and so is a singlet saddle, pair's complex or molecule with a partly filled d shell, where ωB97X-D3(BJ) finds that lower. Those states were tested for stability only in that functional, from which the others start. The d⁰ molecules of Cr, Ru and Os were tested too, unless a doubt says otherwise, but are taken as open shells only where all four functionals prefer that by 8 kJ/mol or more, since exact exchange favours it. Other singlet molecules are restricted and untested. r²SCAN has no exact exchange, and usually puts barriers too low. Spin–orbit coupling is left out, but for the levels of free O, OH and halogen atoms, which are from separate first-order PBE0 runs in our DFT code.", "CCSD(T)": "On restricted Hartree–Fock orbitals with a frozen core, in def2-TZVPP, plus MP2's change on going to def2-QZVPP. It isn't extrapolated to a complete basis. Transition metals' outer s and p shells, and the d shells of Ga to Br and In to I, are correlated in these valence bases with no counterpoise correction, which overbinds their saddles and complexes (by up to 26 kJ/mol, or 39%, in a few tests in MP2).", "thermal_terms": "Ideal gases at 1 bar, of rigid rotors with unscaled harmonic vibrations, each in one conformer. The entropy of modes under about 100 cm⁻¹ is damped by Grimme's formula. All the methods share these terms.", "rates": "Transition-state theory from the free reactants over each saddle, with Eckart's tunnelling. That is in series with their meeting, as hard spheres 5 Å across, and with the products' parting, by detailed balance with such a meeting (or for a single product, with its falling apart at kT/h). They're forward rates, in the limit of high pressure, with any complex in a steady state. An error of 10 kJ/mol changes one eightfold at 300 °C. The shared entropies' error can be tenfold too, and isn't in the spread."}, "known_errors": ["Against measurements on small molecules, ωB97M-V missed three of our five marks. Its reaction enthalpies are off by 7 kJ/mol on average (8%) in 27 cases with no transition metal, which passed, and by 20 (24%) in 14 with one, which missed. Its 16 rates of abstraction are off threefold on average, which passed. Its 12 other rates are off twentyfold, and their changes between like cases by 106%, which missed. The worst are its only two of transition metals: Ti(NMe2)4 with NH3 is ten million times too slow, for no known reason, and Fe(CO)4 with H2, which changes spin, 20,000 times too fast. Its 20 activation energies are off by 7 kJ/mol (42%), which missed. In that order CCSD(T), which lacks that Ti case, is off by 6%, 16%, elevenfold, eightfold and 21%. Four more cases have no calculated rate. Nearly all the rates are of silanes and germanes, and none is of Mo, W, Ru, Rh or Ir, nor of an exchange between centres, a silylation, an addition to an oxo or a transfer of O.", "In 47 random cases with a rate, most of them small, a separate search from other random starts gave one over ten times higher in 1 (2%), by 300,000 times, and over ten times lower in 2.", "DFT refines only the potential's lowest saddle for a stage, unless that fails. "], "molecules": {"Zn(C2H5)2": {"spin": "singlet", "reacting_bonds": ["Zn–C 1.96 Å, order 0.97"], "charges_e": ["Zn +0.48"], "dipole_D": 0.13, "symmetry_number": 2}, "HCOOH": {"spin": "singlet", "reacting_bonds": ["H–O 0.97 Å, order 0.95"], "dipole_D": 1.52, "symmetry_number": 1}, "Zn(C2H5)(HCOO)": {"spin": "singlet", "reacting_bonds": ["Zn–O 2.06 Å, order 0.46; summed over that group's 2 donor atoms, 0.89"], "charges_e": ["Zn +0.55"], "dipole_D": 0.2, "symmetry_number": 1}, "C2H6": {"spin": "singlet", "reacting_bonds": ["H–C 1.10 Å, order 0.98"], "dipole_D": 0.0, "symmetry_number": 6}}, "reaction_enthalpy_at_298_K_kJ_mol": {"ωB97M-V": -135.4, "PW6B95-D3(BJ)": -140.0, "PBE0-D3(BJ)": -130.7, "r²SCAN-D4": -139.2, "CCSD(T)": -137.7, "range": "9.3 kJ/mol, 7% of their mean size", "signs": "agree"}, "of_which_zero_point_kJ_mol": 0.8, "reaction_entropy_at_298_K_J_mol_K": -21.8, "ωB97M-V_reaction_free_energy_at_1_bar_kJ_mol": {"100 °C": -127.1, "200 °C": -124.8, "300 °C": -122.3, "400 °C": -119.8}, "paths": [{"whole_spin": "singlet", "tries": 176, "path": "The lowest found. A lower one may exist.", "stages": [{"saddle_between": "the reactants' complex and the products' complex, by descents on the potential, whose saddle is like this one", "imaginary_mode_cm-1": "1088i", "enthalpy_over_the_free_reactants_at_298_K_kJ_mol": {"ωB97M-V": -4.4, "PW6B95-D3(BJ)": -0.5, "PBE0-D3(BJ)": -12.3, "r²SCAN-D4": -20.9, "CCSD(T)": -3.5, "range": "20.4 kJ/mol, 245% of their mean size", "signs": "too near zero to tell"}, "of_which_zero_point_kJ_mol": -7.1, "entropy_at_298_K_J_mol_K": -170.9, "parting": ["Zn–C 2.12 Å, order 0.63", "H–O 1.19 Å, order 0.53"], "forming": ["Zn–O 2.06 Å, order 0.42", "H–C 1.49 Å, order 0.35"], "charge_on_the_first_reactants_atoms_e": 0.11, "structure_Å": "Zn 0.00 0.00 0.00; C 1.11 1.69 0.65; H 1.01 1.27 1.67; H 0.94 2.76 0.82; C 2.53 1.47 0.11; H 3.30 1.93 0.75; H 2.65 1.90 -0.90; H 2.79 0.40 0.04; C 0.14 -1.88 0.57; H 0.40 -2.49 -0.31; H -0.86 -2.22 0.88; C 1.16 -2.12 1.70; H 2.18 -1.82 1.41; H 0.91 -1.54 2.60; H 1.21 -3.18 2.00; O -1.27 0.56 -1.51; C -1.23 1.77 -1.83; H -1.88 2.13 -2.65; O -0.48 2.64 -1.28; H 0.14 2.09 -0.42"}]}], "rates": {"°C": [100, 200, 300, 400], "log10_rate_constant_cm3_per_molecule_and_s": {"ωB97M-V": [-14.8, -14.8, -14.8, -14.7], "PW6B95-D3(BJ)": [-15.4, -15.3, -15.2, -15.1], "PBE0-D3(BJ)": [-13.7, -13.9, -14.1, -14.1], "r²SCAN-D4": [-12.5, -13.0, -13.3, -13.5], "CCSD(T)": [-14.9, -14.9, -14.9, -14.8], "range": [2.9, 2.3, 1.9, 1.6]}, "ωB97M-V_log10_chance_per_collision": [-5.4, -5.4, -5.5, -5.5], "ωB97M-V_limited_at_300_°C_by": "a saddle", "ωB97M-V_tunnelling_factor_at_the_highest_saddle": [1.0, 1.0, 1.0, 1.0]}, "run_times": ["search over shapes, conformers and spins, with the learned potential OrbMol-v2, 4 runs (5 to 15 atoms): 12 to 43 s each on 4 vCPUs (AMD EPYC, Intel Xeon).", "ωB97X-D3(BJ) relaxations and vibrations, and single points in four functionals, in PySCF, 2 runs (12 to 15 atoms): 292 to 303 s each on 8 vCPUs (AMD EPYC).", "ωB97X-D3(BJ) relaxations and vibrations, and single points in four functionals, in PySCF, 2 runs (5 to 8 atoms): 34 to 63 s each on 4 vCPUs (AMD EPYC).", "search for a reaction's path, with the learned potential OrbMol-v2, 2 runs (20 atoms): 642 to 732 s each on 16 vCPUs (AMD EPYC).", "ωB97X-D3(BJ) saddle search and vibrations, and single points in four functionals, in PySCF (20 atoms): 993 s on 8 vCPUs (AMD EPYC).", "CCSD(T) in a triple-zeta basis, and MP2 in that and a quadruple-zeta one, in PySCF (20 atoms): 6,985 s on 32 vCPUs (AMD EPYC).", "CCSD(T) in a triple-zeta basis, and MP2 in that and a quadruple-zeta one, in PySCF, 2 runs (12 to 15 atoms): 1,568 to 1,601 s each on 16 vCPUs (AMD EPYC, Intel Xeon).", "CCSD(T) in a triple-zeta basis, and MP2 in that and a quadruple-zeta one, in PySCF, 2 runs (5 to 8 atoms): 26 to 32 s each on 4 vCPUs (AMD EPYC, Intel Xeon)."]}